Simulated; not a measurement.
{"material": "Pm-3m NiAl(110) on Pnma Sr₂Sn(001)", "family": "metals on semiconductors and insulators", "design": {"substrate": "Sr2Sn", "film": "NiAl", "fit": 1}, "method": "One abrupt interface between two stoichiometric slabs in vacuum, at 0 K, with the film strained to the substrate. Indices are on the axes of each space group's standard setting. Each crystal was relaxed beforehand in r²SCAN+rVV10 in VASP. The learned potential PET-MAD ranked its faces and endings, and with D3 chose the arrangement, and but for magnetic metals and some other magnets set the film's thinning and inner displacements and each slab's far face, which DFT holds as they are. r²SCAN+rVV10 in our DFT code (PAW, 480 eV, dipole correction) relaxed up to 6 Å on each side of the interface, and the same atoms of each slab alone, for up to three pairs of endings. The values are those of the pair with the highest work of separation less the cost of its two cuts, which is the potential's less what the bare slabs gain in DFT. Band edges are those of the unstrained bulk crystals in HSE06, plus any spin–orbit shift from r²SCAN in VASP, lined up by the atoms' potentials in each slab's middle, and followed to the interface along any field there.", "check_against_measurements": {"summary": "The barriers were compared with published measurements on 249 pairs, whatever face was measured and with a pair's two barriers related by its measured gap, and were 0.45 eV off for electrons and 0.53 for holes (root mean square), with the largest misses on wide gaps. Their differences between two substrates under one metal beat predicting none, though for electrons only narrowly without the gaps of over 5 eV, but those between two metals on one substrate didn't: they were 0.44 eV off against 0.38, though 70% of those measured at 0.2 eV or more had the right sign. The works were compared with those of 62 pairs, mostly from liquid drops on ceramics or glass and then raised by 28% (the median by which the solid metals' calculated surface energies exceed their liquids' measured surface tensions), and were 0.76 J/m² too high on average, most of all on nitrides, SiC and diamond, and their differences were worse than predicting none (1.04 against 0.54 J/m²). The dipole is unchecked. Where two metals' barriers were calculated to differ by 0.65 eV or more, the measured difference was typically a third of that, so a ranking of metals is the calculation's, and may not hold in real contacts. The 25 electron barriers that were calculated at 0.6 eV or less, with 1.5 eV or more for holes, were 0.5 eV too low on average. About a fifth of the library was added after this comparison: most of its magnets, ordered alloys and semimetals, every crystal of over 24 atoms, and those with Pr, Nd or a noble gas. Eleven electron barriers with those metals, seven of them Cr's, were then 0.77 eV off, or 0.43 without Cr on BN, which was 2.2 eV too low. Three more were stopped unfinished.", "properties": {"electron barrier": {"bar": "missed, with an error in a change of substrate of 0.63 eV, against a bar of 0.40 and 1.31 for predicting no change", "least_change_taken_as_resolved": "0.65 eV"}, "hole barrier": {"bar": "missed, with an error in a change of substrate of 0.80 eV, against a bar of 0.40 and 1.71 for predicting no change", "least_change_taken_as_resolved": "0.8 eV"}}, "failed": {"a barrier's change between two metals on one substrate": "an error of 0.44 eV, against a bar of 0.40 and 0.38 for predicting no change", "work of separation": "an error in a change of 1.04 J/m², against a bar of 0.45 and 0.54 for predicting no change"}}, "known_limit": "Against measurements of liquid metals on crystals with a gap, this method's works of separation did worse than predicting no change. They are those of ideal, clean faces, and can be many times the measured ones, above all on diamond, SiC and nitrides.", "warnings": ["Nothing tests whether the two crystals would react, or whether this interface could be grown. Other faces, endings or oxygen contents can give very different values."], "caution": "Some of these results are doubtful; see the notes after them.", "substrate": {"formula": "Sr2Sn", "space_group": "Pnma", "lattice_lengths_A": [8.388, 5.35, 10.078], "face": "(001)", "cells_in_the_ending": 1, "outer_planes_before_relaxing": "Sr, Sn at 0.7 Å, Sr at 1.1 Å, Sr at 2.6 Å", "hse06_gap_eV": 0.53, "r2scan_rvv10_gap_without_spin_orbit_coupling_eV": 0.47, "spin_orbit_coupling_included": true, "bare_ionisation_energy_eV": 2.69, "bare_electron_affinity_eV": 2.16}, "film": {"formula": "NiAl", "space_group": "Pm-3m", "lattice_lengths_A": [2.857, 2.857, 2.857], "face": "(110)", "cells_in_the_ending": 1, "outer_planes_before_relaxing": "NiAl, NiAl at 2.0 Å", "note": "The lattice lengths are the unstrained crystal's, and the bare levels the strained film's.", "bare_work_function_eV": 4.85}, "fit": "12 cells of NiAl(110) on 3 of Sr₂Sn(001), with [001] along [100], in 134.6 Å² and 234 atoms; the film is strained by −0.7% and −2.1% in the plane and +1.2% along its normal", "values": {"electron_barrier_eV": 0.42, "hole_barrier_eV": 0.1, "work_of_separation_J_per_m2": 1.38, "shortest_distance_across_A": 2.68, "interface_dipole_eV": 2.27}, "standard_errors": {"electron_barrier_eV": 0.2, "hole_barrier_eV": 0.2, "interface_dipole_eV": 0.2}, "definitions": {"electron_barrier_eV": "The substrate's conduction edge less the Fermi level.", "hole_barrier_eV": "The Fermi level less the substrate's valence edge.", "work_of_separation_J_per_m2": "The energy to part the interface into two relaxed slabs, with the film still strained.", "shortest_distance_across_A": "The shortest distance between an atom of the substrate and one of the film.", "interface_dipole_eV": "How far joining raises the film's levels against the substrate's, from where a common vacuum level puts them.", "standard_errors": "Rough allowances for tied endings, a field in a slab, charge in r²SCAN's bands or a semimetal's gap on the k-mesh. They aren't statistical, and leave out the method's own error."}, "search": ["the learned potential PET-MAD, with D3's dispersion, relaxed 32 placings, and has a work of separation of 1.40 J/m² for this one", "Sr₂Sn ends, before relaxing and in one cell of its face, in Sr, Sn at 0.7 Å, Sr at 1.1 Å, Sr at 2.6 Å", "NiAl ends, before relaxing and in one cell of its face, in NiAl, NiAl at 2.0 Å"], "other_endings": [], "bonding": "shortest distance across 2.68 Å (Ni–Sn, the film's atom first); contacts within 1.17 times their covalent radii and 0.7 Å of both atoms' shortest: Ni–Sn 3.0 per nm² at 2.68–2.93 Å, Ni–Sr 4.5 per nm² at 2.75–3.20 Å, Al–Sn 1.5 per nm² at 2.90 Å, Al–Sr 7.4 per nm² at 3.14–3.40 Å", "structure": {"cell_A": [[0.0, 8.388, 0.0], [-16.051, 0.0, 0.0], [0.0, 0.0, 50.4]], "symbols": "Sr Sn Sr Sr Sn Sr Sr Sn Sr Sr Sn Sr Sr Sn Sr Sr Sn Sr Sr Sn Sr Sr Sn Sr Sr Sn Sr Sr Sn Sr Sr Sn Sr Sr Sn Sr Sr Sn Sr Sr Sn Sr Sr Sn Sr Sr Sn Sr Sr Sn Sr Sr Sn Sr Sr Sn Sr Sr Sn Sr Sr Sn Sr Sr Sn Sr Sr Sn Sr Sr Sn Sr Sr Sn Sr Sr Sn Sr Sr Sn Sr Sr Sn Sr Sr Sn Sr Sr Sn Sr Ni Al Ni Al Ni Al Ni Al Ni Al Ni Al Ni Al Ni Al Ni Al Ni Al Ni Al Ni Al Ni Al Ni Al Ni Al Ni Al Ni Al Ni Al Ni Al Ni Al Ni Al Ni Al Ni Al Ni Al Ni Al Ni Al Ni Al Ni Al Ni Al Ni Al Ni Al Ni Al Ni Al Ni Al Ni Al Ni Al Ni Al Ni Al Ni Al Ni Al Ni Al Ni Al Ni Al Ni Al Ni Al Ni Al Ni Al Ni Al Ni Al Ni Al Ni Al Ni Al Ni Al Ni Al Ni Al Ni Al Ni Al Ni Al Ni Al Ni Al Ni Al Ni Al Ni Al Ni Al Ni Al Ni Al Ni Al Ni Al Ni Al Ni Al Ni Al Ni Al", "substrate_atoms": 90, "positions_from_the_learned_potential_A": [[-6.69, 3.94, 7.28], [-9.36, 2.15, 8.02], [-9.37, 7.22, 7.99], [-6.69, 1.19, 9.69], [-6.69, 6.26, 9.91], [-9.36, 4.05, 10.76], [-9.36, 8.21, 12.13], [-6.69, 2.11, 12.88], [-6.69, 5.5, 13.21], [-9.36, 2.88, 14.7], [-9.36, 6.28, 15.03], [-6.69, 0.18, 15.78], [-6.69, 4.37, 17.17], [-9.36, 2.09, 17.92], [-9.36, 7.08, 18.25], [-6.69, 1.31, 19.74], [-6.69, 6.3, 20.07], [-9.36, 4.02, 20.82], [-9.36, 8.21, 22.21], [-6.69, 2.11, 22.95], [-6.69, 5.5, 23.29], [-9.36, 2.88, 24.78], [-9.36, 6.28, 25.11], [-6.69, 0.18, 25.86], [-6.72, 4.39, 27.13], [-9.37, 2.0, 27.85], [-9.37, 7.22, 28.42], [-6.64, 1.12, 29.96], [-6.7, 6.19, 30.07], [-9.36, 4.06, 30.36], [-1.34, 3.94, 7.28], [-4.01, 2.15, 8.02], [-4.02, 7.22, 7.99], [-1.34, 1.19, 9.69], [-1.34, 6.26, 9.91], [-4.01, 4.05, 10.76], [-4.01, 8.21, 12.13], [-1.34, 2.11, 12.88], [-1.34, 5.5, 13.21], [-4.01, 2.88, 14.7], [-4.01, 6.28, 15.03], [-1.34, 0.18, 15.78], [-1.34, 4.37, 17.17], [-4.01, 2.09, 17.92], [-4.01, 7.08, 18.25], [-1.34, 1.31, 19.74], [-1.34, 6.3, 20.07], [-4.01, 4.02, 20.82], [-4.01, 8.21, 22.21], [-1.34, 2.11, 22.95], [-1.34, 5.5, 23.29], [-4.01, 2.88, 24.78], [-4.01, 6.28, 25.11], [-1.34, 0.18, 25.86], [-1.34, 4.23, 27.25], [-3.97, 1.89, 27.86], [-3.86, 7.1, 28.53], [-1.34, 1.4, 30.18], [-1.33, 5.5, 30.49], [-4.39, 3.95, 30.32], [-12.04, 3.94, 7.28], [-14.71, 2.15, 8.02], [-14.72, 7.22, 7.99], [-12.04, 1.19, 9.69], [-12.04, 6.26, 9.91], [-14.72, 4.05, 10.76], [-14.71, 8.21, 12.13], [-12.04, 2.11, 12.88], [-12.04, 5.5, 13.21], [-14.71, 2.88, 14.7], [-14.71, 6.28, 15.03], [-12.04, 0.18, 15.78], [-12.04, 4.37, 17.17], [-14.71, 2.09, 17.92], [-14.71, 7.08, 18.25], [-12.04, 1.31, 19.74], [-12.04, 6.3, 20.07], [-14.71, 4.02, 20.82], [-14.71, 8.21, 22.21], [-12.04, 2.11, 22.95], [-12.04, 5.5, 23.29], [-14.71, 2.88, 24.78], [-14.71, 6.28, 25.11], [-12.04, 0.18, 25.86], [-12.0, 4.38, 27.13], [-14.76, 1.89, 27.86], [-14.86, 7.09, 28.51], [-12.1, 1.12, 29.97], [-12.03, 6.19, 30.07], [-14.33, 3.94, 30.33], [-7.35, 1.1, 42.97], [-9.36, 2.5, 43.12], [-9.36, 1.1, 40.97], [-7.35, 2.49, 41.02], [-7.35, 1.1, 38.98], [-9.36, 2.49, 38.97], [-9.36, 1.08, 36.95], [-7.35, 2.49, 36.96], [-7.34, 1.08, 34.95], [-9.36, 2.46, 34.95], [-9.36, 1.11, 32.87], [-7.36, 2.5, 32.9], [-3.34, 1.1, 42.97], [-5.34, 2.5, 43.12], [-5.34, 1.1, 40.97], [-3.34, 2.49, 41.02], [-3.34, 1.1, 38.98], [-5.34, 2.49, 38.97], [-5.34, 1.08, 36.94], [-3.34, 2.5, 36.96], [-3.33, 1.08, 34.97], [-5.34, 2.48, 34.94], [-5.35, 1.14, 32.88], [-3.32, 2.46, 32.94], [-15.38, 1.1, 42.97], [-1.33, 2.5, 43.12], [-1.33, 1.1, 40.97], [-15.37, 2.49, 41.02], [-15.38, 1.1, 38.98], [-1.33, 2.49, 38.97], [-1.33, 1.1, 36.95], [-15.38, 2.5, 36.96], [-15.38, 1.08, 34.97], [-1.33, 2.52, 34.92], [-1.33, 1.08, 33.02], [-15.4, 2.46, 32.95], [-11.36, 1.1, 42.97], [-13.37, 2.5, 43.12], [-13.37, 1.1, 40.97], [-11.36, 2.49, 41.02], [-11.36, 1.1, 38.98], [-13.37, 2.49, 38.97], [-13.37, 1.08, 36.93], [-11.37, 2.49, 36.96], [-11.37, 1.08, 34.95], [-13.37, 2.48, 34.94], [-13.36, 1.14, 32.88], [-11.36, 2.5, 32.9], [-7.35, 3.89, 42.97], [-9.36, 5.29, 43.12], [-9.36, 3.89, 40.97], [-7.35, 5.29, 41.02], [-7.35, 3.89, 38.98], [-9.36, 5.29, 38.97], [-9.36, 3.89, 36.95], [-7.35, 5.3, 36.95], [-7.35, 3.89, 34.96], [-9.36, 5.31, 34.95], [-9.36, 3.89, 33.08], [-7.34, 5.25, 32.81], [-3.34, 3.89, 42.97], [-5.34, 5.29, 43.12], [-5.34, 3.89, 40.97], [-3.34, 5.29, 41.02], [-3.34, 3.89, 38.98], [-5.34, 5.29, 38.97], [-5.35, 3.9, 36.94], [-3.34, 5.3, 36.95], [-3.34, 3.91, 34.95], [-5.35, 5.32, 34.87], [-5.32, 3.85, 33.01], [-3.32, 5.32, 32.91], [-15.38, 3.89, 42.97], [-1.33, 5.29, 43.12], [-1.33, 3.89, 40.97], [-15.37, 5.29, 41.02], [-15.38, 3.89, 38.98], [-1.33, 5.29, 38.97], [-1.33, 3.91, 36.93], [-15.37, 5.3, 36.95], [-15.38, 3.91, 34.95], [-1.33, 5.29, 34.87], [-1.33, 3.86, 32.75], [-15.4, 5.32, 32.91], [-11.36, 3.89, 42.97], [-13.37, 5.29, 43.12], [-13.37, 3.89, 40.97], [-11.36, 5.29, 41.02], [-11.36, 3.89, 38.98], [-13.37, 5.29, 38.97], [-13.36, 3.9, 36.94], [-11.37, 5.3, 36.95], [-11.37, 3.89, 34.96], [-13.37, 5.32, 34.87], [-13.4, 3.85, 33.01], [-11.38, 5.26, 32.81], [-7.35, 6.69, 42.97], [-9.36, 8.09, 43.12], [-9.36, 6.69, 40.97], [-7.35, 8.09, 41.02], [-7.35, 6.69, 38.98], [-9.36, 8.09, 38.97], [-9.36, 6.7, 36.95], [-7.35, 8.08, 36.94], [-7.34, 6.69, 34.9], [-9.36, 8.08, 34.88], [-9.36, 6.63, 32.95], [-7.37, 8.08, 32.84], [-3.34, 6.69, 42.97], [-5.34, 8.09, 43.12], [-5.34, 6.69, 40.97], [-3.34, 8.09, 41.02], [-3.34, 6.69, 38.98], [-5.34, 8.09, 38.97], [-5.34, 6.69, 36.91], [-3.34, 8.08, 36.96], [-3.33, 6.7, 34.91], [-5.34, 8.07, 34.83], [-5.36, 6.67, 32.71], [-3.36, 8.12, 32.8], [-15.38, 6.69, 42.97], [-1.33, 8.09, 43.12], [-1.33, 6.69, 40.97], [-15.37, 8.09, 41.02], [-15.38, 6.69, 38.98], [-1.33, 8.09, 38.97], [-1.33, 6.68, 36.96], [-15.37, 8.08, 36.96], [-15.39, 6.7, 34.91], [-1.33, 8.07, 34.93], [-1.33, 6.76, 32.88], [-15.36, 8.12, 32.8], [-11.36, 6.69, 42.97], [-13.37, 8.09, 43.12], [-13.37, 6.69, 40.97], [-11.36, 8.09, 41.02], [-11.36, 6.69, 38.98], [-13.37, 8.09, 38.97], [-13.37, 6.69, 36.91], [-11.37, 8.08, 36.94], [-11.38, 6.69, 34.9], [-13.38, 8.07, 34.83], [-13.36, 6.68, 32.7], [-11.35, 8.08, 32.84]], "relaxed_positions_A": [[-6.69, 3.94, 7.28], [-9.36, 2.15, 8.02], [-9.37, 7.22, 7.99], [-6.69, 1.19, 9.69], [-6.69, 6.26, 9.91], [-9.36, 4.05, 10.76], [-9.36, 8.21, 12.13], [-6.69, 2.11, 12.88], [-6.69, 5.5, 13.21], [-9.36, 2.88, 14.7], [-9.36, 6.28, 15.03], [-6.69, 0.18, 15.78], [-6.69, 4.37, 17.17], [-9.36, 2.09, 17.92], [-9.36, 7.08, 18.25], [-6.69, 1.31, 19.74], [-6.69, 6.3, 20.07], [-9.36, 4.02, 20.82], [-9.36, 8.21, 22.21], [-6.69, 2.11, 22.95], [-6.69, 5.5, 23.29], [-9.36, 2.88, 24.78], [-9.36, 6.28, 25.11], [-6.69, 0.18, 25.86], [-6.72, 4.37, 27.12], [-9.37, 2.0, 27.85], [-9.36, 7.21, 28.42], [-6.64, 1.13, 29.96], [-6.69, 6.2, 30.15], [-9.36, 4.05, 30.35], [-1.34, 3.94, 7.28], [-4.01, 2.15, 8.02], [-4.02, 7.22, 7.99], [-1.34, 1.19, 9.69], [-1.34, 6.26, 9.91], [-4.01, 4.05, 10.76], [-4.01, 8.21, 12.13], [-1.34, 2.11, 12.88], [-1.34, 5.5, 13.21], [-4.01, 2.88, 14.7], [-4.01, 6.28, 15.03], [-1.34, 0.18, 15.78], [-1.34, 4.37, 17.17], [-4.01, 2.09, 17.92], [-4.01, 7.08, 18.25], [-1.34, 1.31, 19.74], [-1.34, 6.3, 20.07], [-4.01, 4.02, 20.82], [-4.01, 8.21, 22.21], [-1.34, 2.11, 22.95], [-1.34, 5.5, 23.29], [-4.01, 2.88, 24.78], [-4.01, 6.28, 25.11], [-1.34, 0.18, 25.86], [-1.34, 4.2, 27.23], [-3.97, 1.87, 27.84], [-3.86, 7.08, 28.53], [-1.34, 1.4, 30.17], [-1.34, 5.49, 30.51], [-4.37, 3.92, 30.3], [-12.04, 3.94, 7.28], [-14.71, 2.15, 8.02], [-14.72, 7.22, 7.99], [-12.04, 1.19, 9.69], [-12.04, 6.26, 9.91], [-14.72, 4.05, 10.76], [-14.71, 8.21, 12.13], [-12.04, 2.11, 12.88], [-12.04, 5.5, 13.21], [-14.71, 2.88, 14.7], [-14.71, 6.28, 15.03], [-12.04, 0.18, 15.78], [-12.04, 4.37, 17.17], [-14.71, 2.09, 17.92], [-14.71, 7.08, 18.25], [-12.04, 1.31, 19.74], [-12.04, 6.3, 20.07], [-14.71, 4.02, 20.82], [-14.71, 8.21, 22.21], [-12.04, 2.11, 22.95], [-12.04, 5.5, 23.29], [-14.71, 2.88, 24.78], [-14.71, 6.28, 25.11], [-12.04, 0.18, 25.86], [-12.0, 4.37, 27.12], [-14.76, 1.87, 27.84], [-14.87, 7.07, 28.52], [-12.09, 1.12, 29.96], [-12.04, 6.2, 30.15], [-14.36, 3.92, 30.3], [-7.35, 1.1, 42.98], [-9.36, 2.5, 43.13], [-9.36, 1.1, 40.98], [-7.35, 2.5, 41.03], [-7.35, 1.1, 38.99], [-9.36, 2.5, 38.98], [-9.36, 1.08, 36.96], [-7.35, 2.49, 36.96], [-7.34, 1.09, 34.94], [-9.36, 2.46, 34.96], [-9.36, 1.13, 32.9], [-7.36, 2.51, 32.91], [-3.34, 1.1, 42.98], [-5.34, 2.5, 43.13], [-5.34, 1.1, 40.98], [-3.34, 2.5, 41.03], [-3.34, 1.1, 38.99], [-5.34, 2.5, 38.98], [-5.35, 1.09, 36.94], [-3.34, 2.51, 36.96], [-3.33, 1.09, 34.96], [-5.34, 2.48, 34.94], [-5.36, 1.15, 32.89], [-3.32, 2.47, 32.95], [-15.38, 1.1, 42.98], [-1.33, 2.5, 43.13], [-1.33, 1.1, 40.98], [-15.38, 2.5, 41.03], [-15.38, 1.1, 38.99], [-1.33, 2.5, 38.98], [-1.33, 1.11, 36.94], [-15.37, 2.51, 36.96], [-15.39, 1.09, 34.96], [-1.33, 2.54, 34.91], [-1.33, 1.08, 33.03], [-15.4, 2.47, 32.95], [-11.36, 1.1, 42.98], [-13.37, 2.5, 43.13], [-13.37, 1.1, 40.98], [-11.36, 2.5, 41.03], [-11.36, 1.1, 38.99], [-13.37, 2.5, 38.98], [-13.37, 1.09, 36.94], [-11.37, 2.49, 36.96], [-11.38, 1.09, 34.94], [-13.38, 2.48, 34.94], [-13.36, 1.15, 32.9], [-11.36, 2.51, 32.91], [-7.35, 3.9, 42.98], [-9.36, 5.3, 43.13], [-9.36, 3.9, 40.98], [-7.35, 5.3, 41.03], [-7.35, 3.9, 38.99], [-9.36, 5.3, 38.98], [-9.36, 3.9, 36.94], [-7.35, 5.31, 36.96], [-7.35, 3.9, 34.95], [-9.36, 5.33, 34.95], [-9.36, 3.89, 33.1], [-7.35, 5.26, 32.81], [-3.34, 3.9, 42.98], [-5.34, 5.3, 43.13], [-5.34, 3.9, 40.98], [-3.34, 5.3, 41.03], [-3.34, 3.9, 38.99], [-5.34, 5.3, 38.98], [-5.36, 3.91, 36.93], [-3.34, 5.31, 36.95], [-3.34, 3.92, 34.94], [-5.35, 5.33, 34.88], [-5.32, 3.86, 33.01], [-3.32, 5.34, 32.9], [-15.38, 3.9, 42.98], [-1.33, 5.3, 43.13], [-1.33, 3.9, 40.98], [-15.38, 5.3, 41.03], [-15.38, 3.9, 38.99], [-1.33, 5.3, 38.98], [-1.33, 3.91, 36.93], [-15.37, 5.31, 36.95], [-15.37, 3.92, 34.94], [-1.33, 5.3, 34.87], [-1.33, 3.88, 32.75], [-15.4, 5.34, 32.9], [-11.36, 3.9, 42.98], [-13.37, 5.3, 43.13], [-13.37, 3.9, 40.98], [-11.36, 5.3, 41.03], [-11.36, 3.9, 38.99], [-13.37, 5.3, 38.98], [-13.36, 3.91, 36.93], [-11.36, 5.31, 36.96], [-11.37, 3.9, 34.95], [-13.37, 5.33, 34.87], [-13.4, 3.86, 33.01], [-11.37, 5.26, 32.81], [-7.35, 6.69, 42.98], [-9.36, 8.09, 43.13], [-9.36, 6.69, 40.98], [-7.35, 8.09, 41.03], [-7.35, 6.69, 38.99], [-9.36, 8.09, 38.98], [-9.36, 6.71, 36.95], [-7.35, 8.08, 36.94], [-7.34, 6.69, 34.89], [-9.36, 8.09, 34.89], [-9.36, 6.65, 32.95], [-7.38, 8.08, 32.84], [-3.34, 6.69, 42.98], [-5.34, 8.09, 43.13], [-5.34, 6.69, 40.98], [-3.34, 8.09, 41.03], [-3.34, 6.69, 38.99], [-5.34, 8.09, 38.98], [-5.34, 6.7, 36.91], [-3.34, 8.09, 36.96], [-3.34, 6.72, 34.91], [-5.34, 8.08, 34.84], [-5.36, 6.68, 32.72], [-3.37, 8.12, 32.81], [-15.38, 6.69, 42.98], [-1.33, 8.09, 43.13], [-1.33, 6.69, 40.98], [-15.38, 8.09, 41.03], [-15.38, 6.69, 38.99], [-1.33, 8.09, 38.98], [-1.33, 6.69, 36.97], [-15.38, 8.09, 36.96], [-15.38, 6.71, 34.91], [-1.33, 8.07, 34.94], [-1.33, 6.78, 32.87], [-15.35, 8.12, 32.81], [-11.36, 6.69, 42.98], [-13.37, 8.09, 43.13], [-13.37, 6.69, 40.98], [-11.36, 8.09, 41.03], [-11.36, 6.69, 38.99], [-13.37, 8.09, 38.98], [-13.37, 6.7, 36.91], [-11.37, 8.08, 36.94], [-11.38, 6.69, 34.89], [-13.37, 8.08, 34.84], [-13.36, 6.68, 32.72], [-11.34, 8.08, 32.84]], "largest_force_eV_per_A": 0.029}, "notes_on_the_results": {"warnings": ["The Fermi level has reached r²SCAN's own valence band, whose carriers hold it back, so the barriers are less sure. The edges are read just behind the relaxed atoms."]}, "run_times": ["structure search with the learned potential PET-MAD and D3 (234 atoms): 325 s on 16 vCPUs (AMD EPYC).", "r²SCAN+rVV10 potentials and edges of a bulk crystal in our DFT code (12 atoms): 5 s on 16 vCPUs (AMD EPYC).", "HSE06 band edges of a bulk crystal in our DFT code (12 atoms): 15 s on 16 vCPUs (Intel Xeon).", "r²SCAN+rVV10 relaxation of a slab in our DFT code, 3 runs (90 to 234 atoms): 167 to 622 s each on 16 vCPUs (Intel Xeon).", "r²SCAN+rVV10 single point of a slab in our DFT code (234 atoms): 692 s on 60 vCPUs (Intel Xeon).", "r²SCAN+rVV10 single point of a slab in our DFT code, 2 runs (90 to 144 atoms): 80 to 107 s each on 16 vCPUs (AMD EPYC, Intel Xeon)."]}